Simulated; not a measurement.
{"formula": "Bi6ZnO8(SO4)2", "space_group": "C2", "property": "band gap", "method": {"name": "HSE06, without phonons or spin–orbit coupling, but for the values that name the coupling", "program": "dft", "known_error": "In our tests on 56 compounds of Tl, Pb or Bi, HSE06 without spin–orbit coupling missed the measured gap by 0.5 eV on average, and was usually too wide."}, "notes": ["HSE06's band edges were sought on its k-mesh, at points where the ground state's bands lie at or near their edges, and where its own levels pointed to a narrower gap. So a place that symmetry doesn't fix is usually taken from those bands, and is only rough.", "The change that spin–orbit coupling makes to the gap is from HSE06 made self-consistent with it.", "In our tests on 16 gaps under 4 eV, HSE06 with the coupling was 0.2 eV narrower than measured on average, and it can be 1 eV narrower in an ionic crystal.", "Coordinates of k are in the reciprocal axes of the conventional cell."], "values": {"band_gap_eV": 4.23, "gap_type": "indirect", "valence_top_at": "near k = (1, 0.17, −0.5)", "conduction_bottom_at": "Γ", "least_direct_gap_eV": 4.32, "least_direct_gap_at": "Γ", "band_gap_with_spin_orbit_eV": 3.87, "gap_type_with_spin_orbit": "indirect, but nearly direct", "least_direct_gap_with_spin_orbit_eV": 3.89}, "structure": {"cell": {"a": 15.268, "b": 5.613, "c": 11.163, "beta": 130.96}, "sites": [["Bi", "4c", 0.0208, 0, 0.6933], ["Bi", "4c", 0.1546, 0.5049, 0.6464], ["Bi", "4c", 0.16, 0.5799, 0.9946], ["Zn", "2a", 0, 0.0087, 0], ["S", "4c", 0.1507, 0.4595, 0.2906], ["O", "2b", 0, 0.2734, 0.5], ["O", "2b", 0, 0.7549, 0.5], ["O", "4c", 0.0696, 0.4878, 0.3207], ["O", "4c", 0.0909, 0.9307, 0.9482], ["O", "4c", 0.1167, 0.2433, 0.1903], ["O", "4c", 0.1381, 0.6706, 0.199], ["O", "4c", 0.163, 0.7319, 0.8139], ["O", "4c", 0.1727, 0.2353, 0.8168], ["O", "4c", 0.2288, 0.9341, 0.5624]], "relaxed_in": "r²SCAN", "starting_structure": "a guess, made by putting other elements into another crystal's structure, and relaxing or resizing it with learned potentials"}, "ground_state": {"method": "r²SCAN", "program": "dft", "energy_above_hull_meV_per_atom": 0, "band_gap_eV": 3.48, "band_gap_with_spin_orbit_eV": 3.11, "magnetic_order": "none"}, "run_times": {"this_property": ["HSE06 single point with band energies, 2 runs (25 atoms): 38 s (12 k-points, bands at 3 k-points) and 64 s (24 k-points, bands at 4 k-points) on 16 vCPUs (AMD EPYC).", "HSE06+SOC single point with band energies (25 atoms, 12 k-points, bands at 3 k-points): 3.7 min on 32 vCPUs (AMD EPYC).", "Together these used 2.4 vCPU-hours."]}}